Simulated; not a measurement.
{"formula": "Fr3GaO3", "space_group": "C2/m", "property": "Bader charges", "method": {"name": "r²SCAN+rVV10, with Bader's analysis of the density", "program": "our DFT code", "known_error": "In our tests on over 100 crystals, our DFT code's and VASP's mean charges of an element differed by 0.01 e in the median, and by about 0.3 e at most, in perchlorates, where our DFT code's match a calculation with all the electrons."}, "notes": ["A Bader charge is not an oxidation state: in a salt it's usually smaller, and in an alloy it also counts how the atoms share the space.", "Our own script averages the atoms' charges, and gives any maximum of the density on a bond between two like atoms of a non-metal or metalloid to those atoms.", "The values leave out spin–orbit coupling.", "The remaining notes are on the crystal's structure and ground state.", "Nearly all the compounds of Fr from which the hull is built are copies of like elements' compounds, so a missing competing phase is likelier than usual.", "The gap in r²SCAN+rVV10 is typically 20 to 30% too narrow, by our tests."], "values": {"mean_charges_e": {"Fr": 0.81, "Ga": 1.78, "O": -1.4}, "mean_basin_volumes_Å3": {"Fr": 36.2, "Ga": 9.7, "O": 17.8}}, "structure": {"cell": {"a": 7.779, "b": 12.374, "c": 7.446, "beta": 106.86}, "sites": [["Fr", "4g", 0, 0.2063, 0], ["Fr", "4h", 0, 0.2565, 0.5], ["Fr", "4i", 0.3744, 0, 0.1681], ["Ga", "4i", 0.152, 0, 0.6542], ["O", "4i", 0.1038, 0, 0.3844], ["O", "8j", 0.2341, 0.3771, 0.2287]], "relaxed_in": "r²SCAN+rVV10", "starting_structure": "a guess, made by putting other elements into another crystal's structure, with its cell estimated from like compounds, by learned potentials and a fit to DFT's volumes"}, "ground_state": {"method": "r²SCAN+rVV10", "program": "our DFT code", "energy_above_hull_meV_per_atom": 0, "magnetic_order": "none"}, "run_times": {"this_property": ["Our DFT code, r²SCAN+rVV10 single point with Bader charges (14 atoms, 5×5×5 k-mesh): 22 s on 16 vCPUs (Intel Xeon)."]}}